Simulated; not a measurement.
{"property": "local vibrational modes of a defect", "host": "α-Al₂O₃", "formula": "Al2O3", "defect": "Ge on a site of Al paired with an interstitial H", "symbol": "Ge_Al–H_i", "charge": "-1", "space_group_of_the_host": "R-3c", "series": ["Local modes of an interstitial H paired with another defect, in α-Al₂O₃", "Local modes of Ge_Al–H_i in α-Al₂O₃, by charge", "Local modes of Ge_Al–H_i(-1) across hosts"], "method": "Every value is calculated by DFT, and not measured, in the plane-wave PAW program VASP 6.6.1, and is in the meta-GGA r²SCAN unless it's under another method's name. The cell has 80 sites, on the lattice of r²SCAN in our DFT code, with one mean-value k-point, a cutoff of 500 eV and the PAW files Al, Ge_d, H_GW and O_GW_new. Its charge has a uniform background, and its forces no correction for that. Each run began with a rough one in PBEsol, from neutral atoms, whose mismatch in charge can set off a BRMIX warning there. The form and spin that it starts from were the lowest at this charge in HSE06, in a search of many sites, shapes and spins in our DFT code, on an earlier build, in which this charge is stable for some Fermi levels. That leaves out states whose carrier spreads into the host's bands. Such a search misses a lower form in about 4% of cases. r²SCAN relaxed that start, and moved the light atom (H#1) by ±0.02 Å along three axes. The other force constants began as the perfect supercell's in r²SCAN, with guessed springs for new bonds. Those that a local mode needs were then calculated, by further moves along it, until at least 95% of it lay along calculated moves. That analysis is by our own code. To compare methods, the screened hybrid HSE06 and the GGAs PBEsol and RPBE were each set to relax the defect in that cell, and to move it there along the highest of those modes, up to three (only the highest of a degenerate set), allowing for a small change in their shape. All keep that one lattice. Each method's own would change its values. A stretch's anharmonic levels solve Schrödinger's equation on r²SCAN's curve along that mode alone. That leaves out its coupling to bends, rotation and the neighbours' own motion, which matters most for H between two atoms or in a strong hydrogen bond. There is no dispersion term, spin–orbit coupling, temperature or zero-point expansion of the lattice.", "lab_check": "For modes of H, r²SCAN passed a check against 43 measured lines, mostly stretches, in Si, Ge, III–V and II–VI compounds and oxides. Taking the anharmonic fundamental where one is given, it was 3.3% off on average and 12% at worst, and its changes between defects in one host were 15% off, with the right sign in all 61 that were over 3%. Ten of those stretches have only a harmonic value, which was 5% too high on average. With the same anharmonic shifts, HSE06 was about 4% off (mostly too high), PBEsol 6% (mostly too low) and RPBE 3%. Over both H and heavier atoms, 45 isotope shifts were 4.6% off. Most of the measured lines were read in abstracts, reviews and tables, and no mode in a gap of the host's bands was among them.", "known_error": "In 95 defects in oxides, nitrides and other crystals with wide gaps, a cell of about twice this size changed local modes by 0.5% on average and 2.6% at most, but for one that relaxed otherwise. A 2×2×2 k-mesh changed those of about 120 defects by 0.2% on average and 3% at most. Harder PAW files at 950 eV changed 115 defects' modes by 0.5% on average and 7% at most. Moving every atom changed three defects' by at most 0.2%. A mode near a band's edge can count as local in one cell and not in another, and one can be missed if it's weakly localised, above all in a gap, or if it lies mostly on a displaced neighbour. Under 1,000 cm⁻¹ HSE06's values, which come from its forces, are now and then rough. ", "definitions": "A local mode here lies outside the perfect crystal's phonon bands (over 1% above their top, or in a gap and 2.5% clear of them), and has at least 30% of its kinetic energy on the light atoms and their neighbours. The defect's other atoms may have modes of their own, which are given apart, and only where they were calculated and lie over 2% above the bands. The point group is that of the atoms within about 3 Å of the defect, to 0.05 Å. Modes that it makes degenerate are given as one, at their mean, since the cell's shape and its k-points can split them, and can lower the point group too. Wavenumbers are harmonic unless they're called anharmonic, and are for each element's commonest isotope. Whether a mode shows in infrared absorption or Raman scattering isn't calculated. A light atom's force constants and own wavenumbers are with every other atom held, along its three principal axes, and aren't lines of a spectrum. Its quartiles are those of the wavenumbers among which its kinetic energy along that axis is shared once all atoms move. Inside the host's bands these are rough, since they rest mostly on the perfect crystal's force constants, and are no sharp lines. A small v is a vacancy.", "structure_in_r²SCAN": {"shape": "One H lies between the sites, with 1 Ge at 1.48 Å, 1 Al at 1.84 Å and 3 O at 2.04 Å. One Ge lies 0.48 Å from a 6-fold site of Al, with 1 H at 1.48 Å and 6 O at 1.95 to 2.45 Å. Those two atoms are 1.48 Å apart.", "point_group": "C3", "atoms_Å": {"H#1": "0.000 0.000 0.000", "Ge#2": "0.001 0.003 1.479", "Al#3": "0.002 0.002 -1.841"}, "largest_force_left_eV/Å": 0.007}, "electrons_in_r²SCAN": {"net_spin_μB": 1, "moments_in_the_atoms'_spheres_μB": {"Ge#2": 0.43}, "least_gap_within_one_spin_at_the_k_point_eV": 3.54, "energies_of_other_net_spins_above_it_unrelaxed_eV": {"3 μB": 6.48}}, "top_of_the_host's_phonon_bands_in_r²SCAN": "877 cm⁻¹, from the force constants of a perfect cell of 190 sites. Those lack the long-range field of the longest longitudinal optical waves, which may lie higher, or in a gap. Without that field a gap among the optical bands can also close, and a mode in it then isn't listed.", "local_modes": [{"r²SCAN_wavenumber_cm⁻¹": 2570, "degeneracy": 1, "lies": "193% above the host's phonon bands", "motion": "It mainly stretches Ge#2–H#1.", "shares_of_its_kinetic_energy": {"H#1": 0.99}, "moves_for_a_longest_of_1": {"H#1": "0.00 0.00 -1.00"}, "changes_of_bonds_with_those_moves": {"H#1–Ge#2": 1.01, "H#1–Al#3": -1.0}, "direction_of_H#1's_move": "0° from the c axis", "isotopes_in_r²SCAN": [{"change": "D in place of H at H#1", "wavenumber_cm⁻¹": 1829, "shift_cm⁻¹": -741.5, "ratio_of_H's_to_D's": 1.406}], "anharmonic_in_r²SCAN": {"fundamental_cm⁻¹": "not given, as the stretch pulls on the neighbours too hard for one coordinate to describe it, which makes its harmonic value rough too", "change_in_Ge#2–H#1_in_Å_and_energy_in_eV": ["-0.292 1.475", "-0.146 0.303", "0.000 0.000", "0.146 0.226", "0.292 0.822", "0.437 1.771"]}, "by_method_cm⁻¹": {"r²SCAN": 2570, "HSE06": 2591, "PBEsol": 2403, "RPBE": 2433}, "methods'_range_as_%_of_their_mean": 7.5}, {"r²SCAN_wavenumber_cm⁻¹": 1198, "degeneracy": 2, "split_in_this_cell_into_cm⁻¹": [1199, 1197], "lies": "37% above the host's phonon bands", "motion": "H#1 moves across its bonds to Ge#2 and Al#3: a bend, or wag.", "shares_of_its_kinetic_energy": {"H#1": 0.93}, "isotopes_in_r²SCAN": [{"change": "D in place of H at H#1", "wavenumber_cm⁻¹": 886, "shift_cm⁻¹": -311.9, "ratio_of_H's_to_D's": 1.352}], "by_method_cm⁻¹": {"r²SCAN": 1199, "HSE06": 1177, "PBEsol": 1115, "RPBE": 1151}, "methods'_range_as_%_of_their_mean": 7.2}], "light_atoms_in_r²SCAN": [{"atom": "H#1", "neighbours_Å": {"Ge#2": 1.479, "Al#3": 1.841}, "angle_between_them_°": 180, "principal_axes": [{"axis": "0.00 0.00 1.00", "force_constant_eV/Å²": 24.2, "own_wavenumber_cm⁻¹": 2556, "quartiles_cm⁻¹": [2570, 2570, 2570]}, {"axis": "-0.59 0.81 0.00", "force_constant_eV/Å²": 5.0, "own_wavenumber_cm⁻¹": 1162, "quartiles_cm⁻¹": [1200, 1200, 1200]}, {"axis": "0.81 0.59 0.00", "force_constant_eV/Å²": 4.99, "own_wavenumber_cm⁻¹": 1160, "quartiles_cm⁻¹": [1200, 1200, 1200]}], "harmonic_zero_point_energy_saved_by_D_meV": 87}], "bonds_by_method_Å": {"H#1–Ge#2": {"r²SCAN": 1.479, "HSE06": 1.477, "PBEsol": 1.508, "RPBE": 1.502}}, "host_crystal": {"primitive_cell_Å": ["-4.7596 0.0000 0.0000", "2.3798 -4.1219 0.0000", "-2.3798 1.3740 4.3321"], "supercell_matrices": {"80 sites": [[-2, -2, 0], [-2, 0, 0], [0, 0, -2]]}}, "run_times": ["r²SCAN relaxation, force constants and local modes, in VASP, in the small cell (81 atoms): 1,886 s on 16 vCPUs (AMD EPYC).", "HSE06 relaxation and displacements, in VASP, in the small cell (81 atoms): 1,370 s on 32 vCPUs (AMD EPYC).", "PBEsol relaxation and displacements, in VASP, in the small cell (81 atoms): 381 s on 16 vCPUs (AMD EPYC).", "RPBE relaxation and displacements, in VASP, in the small cell (81 atoms): 573 s on 16 vCPUs (AMD EPYC).", "r²SCAN single point at another spin, in VASP, in the small cell (81 atoms): 123 s on 16 vCPUs (AMD EPYC)."]}